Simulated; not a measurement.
{"property": "cleavage with guests", "host": "Mo", "host_structure": "bcc", "plane": "(1 1 0)", "guest": "H between sites", "coverage": "3.56 per nm², which is 1 in 4 of the plane's own cells", "series": ["The cleavage of bcc Mo on (1 1 0), with guests between sites, 1 in 4 cells", "The cleavage of bcc Mo on (1 1 0), with H between sites"], "definition": "The guests lie in an ordered sheet at the cut. The work of separation is the energy to part the crystal at a cut, per unit area, and so is the sum of the two new faces' energies. The rigid one moves the two sides apart with no atom relaxed, and the traction is its slope with the opening. The relaxed work's change for each guest is the guest's energy on the new face less that in the crystal, which is the segregation energy in Rice and Wang's theory of embrittlement. A negative one weakens the crystal. The number of guests is fixed, as in a fast fracture, and every cell is neutral. The relaxed work takes them from their lowest form in the crystal to their lowest on a face, and the rigid one parts the crystal as it has relaxed around them. The rigid values are those of one cut. The cut one layer further along, or one that leaves the guests on the other half, can be weaker. Other defects of the same atoms in the crystal, such as a guest on a host atom's site, with that atom pushed out, weren't searched, and may be lower. The z axis is the plane's normal, so a slab's upper face is (1 1 0).", "method": "r²SCAN in VASP 6.6.1 (a patched build), on 28 sites that are 15.6 Å thick, in a cell of 5.46 × 5.46 Å at 109°, with about 12.5 Å of vacuum once they're apart. The learned potential PET-MAD ranked the plane's cuts, of which r²SCAN's lowest was taken, and searched the clean faces for a reconstruction in this cell. It then relaxed the guest from a grid over the faces and from just under them, and from the crystal's empty spheres near the cut, in 141 relaxations. r²SCAN relaxed the lowest forms, and every value and structure here is DFT's. In the crystal the plane's lattice and the cell's lean were held, and its height relaxed on the coarser mesh, so the traction at no opening isn't quite zero. The guest was given no moment of its own in its relaxations. In the guest's relaxations, the host's own atoms were given moments only on a face whose clean form has some. Proposed forms in which a layer peels off, or a whole dense plane of a clean face slides onto other sites, were left out, since in a metastable crystal they begin another phase. The slab's middle, with 4 of its atoms, was held as in the crystal. The rest was relaxed on 25 k-points, and the energy is on 72 k-points, with Methfessel–Paxton smearing of 0.16 eV and, where its faces differ, a dipole correction. A relaxation had that only if the slab has a gap and its two vacuum levels differ by over 1 eV. The closed cell has the same points in the plane, and its cut was opened by lengthening its third vector, with fewer points along that as it opens, which can move the curve's tail by up to 3% of the work. All values are from plane waves to 600 eV and the PAW datasets Mo_sv_GW and H_GW. Stresses were corrected for the basis's Pulay stress. Moments, parallel on each face, were tried on any d elements among the atoms that lose bonds. A magnetic state is given if it's over 4 meV lower, so where moments are just setting in, a traction can be too high by a few per cent of the peak. PBEsol, RPBE and r²SCAN+rVV10 repeated the key energies, and the traction at r²SCAN's peak, as single points on its structures, strained to their own lattices, but for r²SCAN+rVV10, which is on r²SCAN's. The other functionals had the starting moments of r²SCAN's magnetic states, and tried no others. Bader's charges are from critic2. Neighbours are listed out to 3.33 Å, or to 1.22 times the nearest one's distance if that is more, and gaps are those on the k-mesh. There is no spin–orbit coupling, zero-point motion or temperature.", "known_errors": "On the cases calculated so far, the main method passed its check against published measurements, most of them taken from abstracts or at second hand: against hydrogen's measured heats of adsorption on metals, less those of solution, the sign was right in 16 of 16. The size was off by 27% (0.19 eV) at the median of 16, and typically 1.3 times the measured one, and the order was right in 96% of the pairs whose measurements differ by over 30%. In a few tests, a finer k-mesh, a thicker slab or single points in a second code, our DFT code, moved a guest's change in the relaxed work by about 0.01 eV, or under 1% of its cell's work. A harder search of 9 random cases moved none by over 0.01 eV. Those forms are included, but a face, or a guest on a site, may have a lower one too. The changes in the rigid work and the traction depend far more on the guest's form, and on how it lies to the cut: with N in AlN, two equally low forms give the first as 0.0 and −1.0 eV. ", "change_in_the_relaxed_work_eV_per_guest": {"r2SCAN": -1.4, "PBEsol": -1.36, "RPBE": -1.33, "r2SCAN+rVV10": -1.4}, "agreement_on_that_change": "The methods agree on the sign. They span 0.07 eV, or 5% of their mean size.", "change_in_the_relaxed_work_percent": {"r2SCAN": -13.1, "PBEsol": -12.6, "RPBE": -14.2, "r2SCAN+rVV10": -11.9}, "change_in_the_rigid_work_eV_per_guest": {"r2SCAN": -1.12, "PBEsol": -1.06, "RPBE": -1.06, "r2SCAN+rVV10": -1.11}, "change_in_the_peak_traction_percent": {"r2SCAN": -8.5, "PBEsol": -7.5, "RPBE": -8.4, "r2SCAN+rVV10": -8.1}, "agreement_on_the_traction's_change": "The methods agree on the sign. They span 1 percentage points, or 12% of their mean size.", "relaxed_work_of_separation_J_per_m2": {"with_guests": {"r2SCAN": 5.26, "PBEsol": 5.47, "RPBE": 4.53, "r2SCAN+rVV10": 5.91}, "clean": {"r2SCAN": 6.05, "PBEsol": 6.26, "RPBE": 5.28, "r2SCAN+rVV10": 6.71}}, "peak_traction_GPa": {"with_guests": {"r2SCAN": 36.3, "PBEsol": 37.4, "RPBE": 32.3, "r2SCAN+rVV10": 38.1}, "clean": {"r2SCAN": 39.7, "PBEsol": 40.5, "RPBE": 35.3, "r2SCAN+rVV10": 41.5}}, "cut": {"bonds_broken_in_the_cell": "8 Mo–Mo of 2.73 Å, 8 Mo–Mo of 3.15 Å", "outermost_atoms": "4 Mo on both faces", "gap_between_its_atomic_planes_ang": 2.23}, "perfect_crystal_r2SCAN": {"space_group": "Im-3m (229)", "conventional_cell_to_which_the_indices_refer": {"a_ang": 3.151}, "atoms": [{"element": "Mo", "neighbours_ang": "8 Mo at 2.729, 6 Mo at 3.151", "bader_charge_e": 0.0}]}, "guest_in_the_crystal_r2SCAN": {"distance_from_the_cut's_middle_ang": 0.53, "neighbours_ang": "3 Mo at 1.828, 1 Mo at 1.842, 3 Mo at 2.848, 1 Mo at 2.905", "bader_charge_e": -0.55, "expansion_along_the_normal_ang": 0.07, "starts_on_the_coarser_mesh": [{"start": "one of the search's", "energy_eV": 0.02, "distance_from_the_cut's_middle_ang": 0.0, "neighbours_ang": "4 Mo at 1.836, 4 Mo at 2.852"}, {"start": "one of the search's", "ended": "as the one given"}, {"start": "a shake of the best", "energy_eV": 0.0}], "structure": {"cell_ang": [[5.458, 0.0, 0.0], [-1.819, 5.146, 0.0], [-0.91, -1.287, 15.671]], "atoms_ang": ["Mo 0.846 1.326 1.138", "Mo 1.813 2.577 3.369", "Mo 2.714 3.865 5.601", "Mo 3.627 5.149 7.827", "Mo 4.538 6.438 10.058", "Mo 5.448 7.723 12.283", "Mo 6.349 9.009 14.527", "Mo -0.029 3.814 1.140", "Mo 0.893 5.152 3.378", "Mo 1.809 6.437 5.599", "Mo 2.715 7.724 7.828", "Mo 3.628 9.010 10.058", "Mo 4.540 10.301 12.283", "Mo 5.443 11.587 14.519", "Mo 3.669 1.324 1.140", "Mo 4.529 2.582 3.381", "Mo 5.446 3.862 5.599", "Mo 6.355 5.151 7.828", "Mo 7.266 6.438 10.057", "Mo 8.173 7.720 12.282", "Mo 9.103 8.998 14.464", "Mo 2.721 3.860 1.116", "Mo 3.627 5.145 3.369", "Mo 4.532 6.440 5.600", "Mo 5.446 7.723 7.827", "Mo 6.356 9.011 10.058", "Mo 7.266 10.297 12.288", "Mo 8.176 11.592 14.527", "H 4.084 10.617 0.525"]}}, "guest_on_a_face_r2SCAN": {"face": "upper", "height_over_the_host's_outermost_atom_ang": 1.05, "neighbours_ang": "1 Mo at 1.947, 2 Mo at 2.010, 1 Mo at 3.070, 1 Mo at 3.266", "bader_charge_e": -0.5, "work_function_eV": 4.55, "starts_on_the_coarser_mesh": [{"start": "one of the search's", "ended": "as the one given"}, {"start": "a shake of the best", "energy_eV": 0.0}], "structure": {"cell_ang": [[5.458, 0.0, 0.0], [-1.819, 5.146, 0.0], [0.0, 0.0, 25.9]], "atoms_ang": ["Mo 0.908 1.287 6.335", "Mo 1.818 2.573 8.456", "Mo 2.728 3.859 10.697", "Mo 3.638 5.145 12.935", "Mo 4.549 6.431 15.171", "Mo 5.461 7.718 17.424", "Mo 6.348 9.019 19.563", "Mo -0.002 3.859 6.338", "Mo 0.909 5.146 8.453", "Mo 1.818 6.433 10.699", "Mo 2.729 7.719 12.935", "Mo 3.639 9.006 15.174", "Mo 4.556 10.286 17.400", "Mo 5.471 11.555 19.569", "Mo 3.638 1.287 6.338", "Mo 4.547 2.573 8.452", "Mo 5.457 3.859 10.699", "Mo 6.368 5.145 12.935", "Mo 7.276 6.431 15.174", "Mo 8.188 7.718 17.415", "Mo 9.123 9.000 19.569", "Mo 2.727 3.860 6.333", "Mo 3.637 5.146 8.456", "Mo 4.547 6.432 10.697", "Mo 5.458 7.719 12.935", "Mo 6.369 9.004 15.171", "Mo 7.279 10.289 17.424", "Mo 8.206 11.565 19.529", "H 2.224 8.075 20.621"]}}, "clean_slab_r2SCAN": {"work_function_eV": 4.57, "largest_move_from_the_crystal's_sites_ang": 0.09}, "rigid_opening_with_guests_r2SCAN": {"columns": ["opening_ang", "energy_J_per_m2", "traction_GPa"], "rows": ["0 | 0.0 | 0.34", "0.25 | 0.396 | 27.8", "0.45 | 1.043 | 35.3", "0.57 | 1.474 | 36.3", "0.65 | 1.763 | 36.0", "0.9 | 2.622 | 32.1", "1.4 | 3.941 | 20.6", "2.2 | 5.021 | 7.99", "apart | 5.596 | –"]}, "rigid_opening_clean_r2SCAN": {"columns": ["opening_ang", "energy_J_per_m2", "traction_GPa"], "rows": ["0 | 0.0 | 0.13", "0.25 | 0.401 | 28.6", "0.45 | 1.081 | 37.9", "0.65 | 1.866 | 39.7", "0.9 | 2.825 | 36.3", "1.4 | 4.33 | 23.6", "2.2 | 5.57 | 9.24", "apart | 6.232 | –"]}, "run_times": ["r²SCAN relaxation of the crystal, in VASP (1 atoms): 178 s on 16 vCPUs (AMD EPYC).", "a search of cuts and their faces on the learned potential PET-MAD (7 atoms): 66 s on 16 vCPUs (Intel Xeon).", "r²SCAN relaxation of a slab, in VASP (7 atoms): 404 s on 16 vCPUs (AMD EPYC).", "r²SCAN trial of moments, in VASP (7 atoms): 404 s on 16 vCPUs (AMD EPYC).", "r²SCAN relaxation of a slab, from a shake, in VASP (7 atoms): 594 s on 16 vCPUs (AMD EPYC).", "a search of faces in a wider cell on the learned potential PET-MAD (28 atoms): 178 s on 16 vCPUs (AMD EPYC).", "r²SCAN relaxation of a slab, in VASP, 2 runs (28 to 29 atoms): 754 to 2,337 s each on 32 vCPUs (AMD EPYC).", "r²SCAN trial of moments, in VASP (28 atoms): 2,015 s on 32 vCPUs (AMD EPYC).", "r²SCAN relaxation of a slab, from a shake, in VASP, 2 runs (28 to 29 atoms): 4,034 to 4,492 s each on 32 vCPUs (AMD EPYC, Intel Xeon).", "a search of a guest's sites on the learned potential PET-MAD (28 atoms): 53 s on 16 vCPUs (AMD EPYC).", "r²SCAN single point of the closed cell, in VASP, 3 runs (28 to 29 atoms): 1,199 to 2,182 s each on 32 vCPUs (AMD EPYC, Intel Xeon).", "r²SCAN single point of a slab, in VASP, 4 runs (28 to 29 atoms): 1,234 to 8,019 s each on 32 vCPUs (AMD EPYC).", "r²SCAN single point of a partly opened cut, in VASP, 13 runs (28 to 29 atoms): 994 to 3,990 s each on 32 vCPUs (AMD EPYC).", "PBEsol relaxation of the crystal, in VASP (1 atoms): 78 s on 16 vCPUs (AMD EPYC).", "PBEsol single point of the closed cell, in VASP, 2 runs (28 to 29 atoms): 1,186 to 1,408 s each on 32 vCPUs (AMD EPYC).", "PBEsol single point of a slab, in VASP, 4 runs (28 to 29 atoms): 665 to 1,594 s each on 32 vCPUs (AMD EPYC).", "PBEsol single point of a partly opened cut, in VASP, 2 runs (28 to 29 atoms): 1,019 to 1,903 s each on 32 vCPUs (AMD EPYC).", "RPBE relaxation of the crystal, in VASP (1 atoms): 36 s on 16 vCPUs (AMD EPYC).", "RPBE single point of the closed cell, in VASP, 2 runs (28 to 29 atoms): 1,054 to 2,011 s each on 32 vCPUs (AMD EPYC).", "RPBE single point of a slab, in VASP, 4 runs (28 to 29 atoms): 819 to 2,686 s each on 32 vCPUs (AMD EPYC, Intel Xeon).", "RPBE single point of a partly opened cut, in VASP, 2 runs (28 to 29 atoms): 1,130 to 2,735 s each on 32 vCPUs (AMD EPYC).", "r²SCAN+rVV10 single point of the closed cell, in VASP, 2 runs (28 to 29 atoms): 2,579 to 3,156 s each on 32 vCPUs (AMD EPYC).", "r²SCAN+rVV10 single point of a slab, in VASP, 4 runs (28 to 29 atoms): 1,293 to 3,844 s each on 32 vCPUs (AMD EPYC, Intel Xeon).", "r²SCAN+rVV10 single point of a partly opened cut, in VASP, 2 runs (28 to 29 atoms): 1,547 to 2,039 s each on 32 vCPUs (AMD EPYC, Intel Xeon).", "a search of a guest's sites under the faces on the learned potential PET-MAD (28 atoms): 24 s on 16 vCPUs (Intel Xeon).", "a search of a guest's sites in the crystal on the learned potential PET-MAD (28 atoms): 72 s on 16 vCPUs (AMD EPYC).", "r²SCAN relaxation of the crystal with its guest, in VASP, 2 runs (29 atoms): 803 to 2,251 s each on 32 vCPUs (AMD EPYC, Intel Xeon).", "r²SCAN relaxation of the crystal with its guest, from a shake, in VASP (29 atoms): 4,513 s on 32 vCPUs (AMD EPYC)."]}